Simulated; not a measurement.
{"property": "segregation of a dopant, solute or vacancy to a planar fault", "host": "GaSb", "host_structure": "zinc-blende", "fault": "coherent twin boundary on (1 1 1)", "guest": "Sb on a site of Ga, neutral", "series": ["Guests on sites of Ga at the coherent twin boundary on (1 1 1) in zinc-blende GaSb"], "definition": "A segregation energy is that of the cell with the guest at a site, less that with it at the reference, 8.4 Å from the fault's middle. A negative one means that the fault binds the guest. The twin is a rotated one, which keeps the crystal's polarity. The record is for this charge alone, which needn't be the stable one.", "method": "r²SCAN, with plane waves and PAW, in a fixed periodic cell of 240 sites, in which the faults lie 18 Å apart and the guest 15.0 Å from its images. The learned potential PET-MAD, which knows no charge, relaxed 20 starts, with the guest or its neighbours pushed off each site. r²SCAN relaxed every atom, from each ideal site, and from six pushes of the guest or a neighbour, shaken and without symmetry. The plane waves faded out smoothly about a cutoff of 360 eV, with Gaussian smearing of 0.01 eV, and energies are taken to zero width. The k-mesh was 2×2×1, shifted off Γ. The DFT code's search for lower electronic states ran on each final structure, and included magnetic ones. HSE06 and PBEsol repeated the main sites as single points on r²SCAN's structures, at 300 and 300 eV. The structures were scaled by 0.997 for PBEsol, which brings the pure host to that functional's own volume. There is no spin–orbit coupling, and no vibration or temperature. Neighbours are listed out to 3.24 Å, or to 1.22 times the nearest one's distance if that is more.", "known_errors": "No segregation energy has been checked against a measurement. Wider or longer cells moved ten guests' energies by 0.003 eV (3%) on average, and at most by 0.019. A search with about three times the starts, and harder shakes, changed one of 32 cases drawn at random by over 0.01 eV: an interstitial H, by 0.08. None of those guests had a lone pair.", "segregation_energy_on_the_site_nearest_the_fault's_middle_eV": {"r2SCAN": -0.076, "HSE06": -0.067, "PBEsol": -0.075}, "agreement": "The methods agree on the sign. They span 0.009, or 12% of their mean size.", "lowest_site_near_the_fault": {"height_ang": 2.22, "segregation_energy_eV": {"r2SCAN": -0.154, "HSE06": -0.144, "PBEsol": -0.147}}, "sites": [{"height_ang": -1.34, "segregation_energy_eV": {"r2SCAN": -0.076, "HSE06": -0.067, "PBEsol": -0.075}, "r2SCAN": {"without_the_guest": {"stacking": "hexagonal", "neighbours_ang": "3 Sb at 2.657, 1 Sb at 2.672", "bader_charge_e": 0.38}, "neighbours_ang": "3 Sb at 2.930, 1 Sb at 2.978", "move_off_the_site_ang": 0.04, "bader_charge_e": 0.18, "gap_on_a_mesh_that_misses_the_band_edges_eV": 0.45}}, {"height_ang": 2.22, "segregation_energy_eV": {"r2SCAN": -0.154, "HSE06": -0.144, "PBEsol": -0.147}, "r2SCAN": {"without_the_guest": {"stacking": "cubic", "neighbours_ang": "4 Sb at 2.655", "bader_charge_e": 0.38}, "neighbours_ang": "1 Sb at 2.928, 3 Sb at 2.951", "move_off_the_site_ang": 0.06, "bader_charge_e": 0.18, "gap_on_a_mesh_that_misses_the_band_edges_eV": 0.53}}, {"height_ang": -4.88, "segregation_energy_eV": {"r2SCAN": 0.026}, "r2SCAN": {"without_the_guest": {"stacking": "cubic", "neighbours_ang": "4 Sb at 2.655", "bader_charge_e": 0.38}, "neighbours_ang": "2 Sb at 2.935, 2 Sb at 2.938", "move_off_the_site_ang": 0.02, "bader_charge_e": 0.19, "gap_on_a_mesh_that_misses_the_band_edges_eV": 0.43}}, {"height_ang": 5.76, "segregation_energy_eV": {"r2SCAN": 0.006}, "r2SCAN": {"without_the_guest": {"stacking": "cubic", "neighbours_ang": "4 Sb at 2.655", "bader_charge_e": 0.38}, "neighbours_ang": "3 Sb at 2.934, 1 Sb at 2.952", "move_off_the_site_ang": 0.02, "bader_charge_e": 0.18, "gap_on_a_mesh_that_misses_the_band_edges_eV": 0.44}}, {"height_ang": -8.42, "role": "the reference", "stands_at_eV": 0.0, "r2SCAN": {"without_the_guest": {"stacking": "cubic", "neighbours_ang": "4 Sb at 2.655", "bader_charge_e": 0.38}, "neighbours_ang": "3 Sb at 2.935, 1 Sb at 2.951", "move_off_the_site_ang": 0.02, "bader_charge_e": 0.18, "gap_on_a_mesh_that_misses_the_band_edges_eV": 0.45}}], "change_in_the_fault's_energy_for_each_percent_of_those_sites_mJ_per_m2": {"about": "It's an estimate for dilute guests spread at random, with no segregation. One part sums the energies on the 3 atomic planes of Ga nearest the fault, and is uncertain by about 0.2, from the reference alone. The other is from the fault's own stress, as each per cent changes the lattice by +0.136%, taken as alike along all axes.", "r2SCAN": -1.6, "its_parts": {"from_the_sites": -2.0, "from_the_lattice": 0.4}}, "relaxation_volume_at_the_reference_from_the_cell's_pressure_r2SCAN_ang3": 23.5, "clean_fault_r2SCAN": {"energy_mJ_per_m2": 21.5, "expansion_along_the_normal_ang": 0.014, "volume_for_each_site_ang3": 28.85}, "perfect_crystal_r2SCAN": {"space_group": "F-43m (216)", "unstrained_cell_to_which_the_indices_refer": {"a_ang": 6.132, "b_ang": 6.132, "c_ang": 6.132, "alpha": 90.0, "beta": 90.0, "gamma": 90.0}, "bulk_modulus_at_fixed_shape_and_sites_GPa": 54, "unstrained_gap_eV": 0.42}, "structures_r2SCAN": {"about": "The atoms are those nearest the guest, in Å from it, with z along the fault's normal.", "cell_ang": [[13.009, -7.511, 0.0], [0.0, 15.021, 0.0], [0.0, 0.0, 35.433]], "at_a_height_of_-1.34_ang": ["Sb 0.000 0.000 0.000", "Sb 2.378 1.372 -1.021", "Sb 0.004 -2.746 -1.022", "Sb -2.377 1.376 -1.022", "Sb 0.003 0.002 2.978", "Ga -2.202 -3.806 -0.034", "Ga -4.397 -0.004 -0.034", "Ga -2.215 1.280 3.577", "Ga 0.001 -2.559 3.578", "Ga 2.197 3.812 -0.033", "Ga 4.400 -0.004 -0.033", "Ga -2.195 3.815 -0.033", "Ga 2.219 1.281 3.579", "Ga 2.207 -3.809 -0.033", "Ga 0.002 -2.534 -3.652", "Ga -2.194 1.269 -3.652", "Ga 2.195 1.267 -3.652"], "at_the_reference": ["Sb 0.000 0.000 0.000", "Sb 2.387 1.379 -1.004", "Sb 0.004 -2.758 -1.006", "Sb -2.387 1.382 -1.005", "Sb 0.004 0.003 2.951", "Ga -2.203 -3.801 -0.008", "Ga -4.394 -0.007 -0.008", "Ga 2.192 3.812 -0.007", "Ga 4.397 -0.007 -0.007", "Ga 2.208 -3.804 -0.008", "Ga -2.190 3.815 -0.008", "Ga -2.208 -1.274 3.588", "Ga 2.215 -1.276 3.589", "Ga 0.002 2.558 3.589", "Ga 2.195 1.268 -3.631", "Ga 0.002 -2.534 -3.632", "Ga -2.193 1.269 -3.631"]}, "run_times": ["r²SCAN relaxation of the perfect crystal, in the DFT code (2 atoms): 9 s on 8 vCPUs (AMD EPYC).", "r²SCAN relaxation of a fault, with single points of it and of the perfect crystal, in the DFT code (20 atoms): 244 s on 16 vCPUs (Intel Xeon).", "a search of a guest's sites and forms on the learned potential PET-MAD (240 atoms): 144 s on 16 vCPUs (AMD EPYC).", "r²SCAN runs of the wide cell without a guest, in the DFT code, 2 runs (240 atoms): 130 to 748 s each on 16 vCPUs (AMD EPYC 9755, Intel Xeon).", "r²SCAN relaxation and single point of a guest at one site, in the DFT code, 35 runs (240 atoms): 650 to 2,624 s each on 16 vCPUs (AMD EPYC, Intel Xeon).", "HSE06 single points on r²SCAN's structures, in the DFT code (240 atoms): 112 s on one H100.", "PBEsol search for the perfect crystal's volume, in the DFT code (2 atoms): 5 s on 8 vCPUs (AMD EPYC).", "PBEsol single points on r²SCAN's structures, in the DFT code, 3 runs (240 atoms): 311 to 523 s each on 16 vCPUs (AMD EPYC, Intel Xeon)."]}